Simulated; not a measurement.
{"property": "migration barrier, by several methods", "host": "SiGe", "host_structure": "ordered zinc-blende", "defect": "interstitial In", "charge": 1, "unpaired_electrons": 0, "definition": "The highest point of the lowest path that was found on which the guest can travel without end in at least one direction, counted from the defect's lowest form (a form is a relaxed local minimum), at a fixed charge and spin. As for diffusion in equilibrium, the path needn't pass through that form, though a guest that starts there has to get out of it first. The guest may take a host atom's site while that atom stays beside it (within 3.3 Å for the lowest form, unless the path has a lower one, and about 4.7 Å on the way, or 0.3 Å more in the larger cell). It leaves out the energy to form the defect, and any trapping at others. That path is r²SCAN's, for travel in all three dimensions. A rough first look in r²SCAN tried the charges +3 and +1. This one was taken as the lowest of those over part of the gap. It needn't be the stable one at a given Fermi level.", "in_every_method": "The structures are r²SCAN's, in fixed supercells on the host's r²SCAN lattice, and the other methods' values are at those. A method shares the doubts of those that it builds on. There is no zero-point, thermal or spin–orbit term, and the two functionals have no added dispersion term. The values are for supercells with no spin polarisation, and a state with opposite moments on two parts of the defect can be lower. A charged cell has a uniform background, and no correction, which would nearly cancel in a barrier.", "check_against_measurements": "The measured barriers were of guests and vacancies, mostly in silicon, all under 2.1 eV, and none of a halogen. RPA+ and CCSD(T) came no nearer than r²SCAN. The search can miss a lower form or path, which no later method would mend, and a measured barrier can include trapping or be along a harder direction.", "methods": [{"method": "r²SCAN", "program": "dft", "how": "Plane-wave PAW DFT, on the host's r²SCAN lattice, with the supercell fixed and all atoms free. Forms were relaxed from many starts and joined by climbing-image elastic bands, in r²SCAN at 420 eV, in 64 sites with 2×2×2 k-points. The search then went on from its low forms and hops in 216 sites with one mean-value k-point. In all it took 232 relaxations and 182 bands in r²SCAN. r²SCAN's barrier is from single points on the deciding structures, at 520 eV with 2×2×2 k-points. Those runs were made earlier, and aren't among the times below.", "known_error": "It missed 20 measured barriers in covalent semiconductors by 0.11 eV on average (at worst 0.75 too low).", "doubts": ["Some of these results are doubtful; see the notes after them."], "barrier_eV": 1.45, "notes_on_the_results": {"doubts": ["In r²SCAN the search met a form with two or more host atoms on other elements' sites, 1.3 eV under the path's top. It doesn't follow such forms, and a path through them could be lower."]}}, {"method": "HSE06", "program": "dft", "how": "r²SCAN's value, plus the change from r²SCAN to HSE06 in self-consistent single points, in 64 sites at 520 eV with 2×2×2 k-points.", "known_error": "It missed 20 measured barriers in covalent semiconductors by 0.14 eV on average (at worst 0.76 too low).", "barrier_eV": 1.6}, {"method": "RPA+ on r²SCAN's orbitals", "program": "dft", "how": "r²SCAN's value, plus the change from r²SCAN to exact exchange with random-phase correlation and a local short-range correction, evaluated once on r²SCAN's orbitals. That is for the whole cell of 64 sites at 500 eV, without the cores' correlation, at one k-point.", "known_error": "It missed 19 measured barriers in covalent semiconductors by 0.11 eV on average (at worst 0.78 too low). Another k-point moved its change by up to 0.24 eV in a test with a small gap, and by 0.03 or less in four others.", "why_null": "At none of the three k-points that were tried did every structure converge with a gap of over 0.15 eV.", "barrier_eV": null}, {"method": "RPA+ on HSE06's orbitals", "program": "dft", "how": "HSE06's value, plus the change from HSE06 to exact exchange with random-phase correlation and a local short-range correction, evaluated once on HSE06's orbitals. That is for the whole cell of 64 sites at 500 eV, without the cores' correlation, at the one k-point (½, ½, 0).", "known_error": "It missed 20 measured barriers in covalent semiconductors by 0.11 eV on average (at worst 0.77 too low). Other k-points moved its change by up to 0.05 eV in five hops in Si and Ge.", "doubts": ["Some of these results are doubtful; see the notes after them."], "barrier_eV": 1.48, "each_run_with_its_scf": ["19.7 minutes on 32 vCPUs, with 24 GiB", "19.1 minutes on 32 vCPUs, with 24 GiB"], "notes_on_the_results": {"doubts": ["HSE06's gap at that k-point is only 0.27 eV in one structure, and the RPA is unsure at small gaps.", "The program warned of excitonic_instability and gap_may_close, as given below."]}}, {"method": "CCSD(T) embedded in RPA+", "program": "dft", "how": "The value in RPA+ on HSE06's orbitals, plus the change when coupled cluster with singles, doubles and perturbative triples replaces it for a region around the defect, in the same cell and at the same k-point. It keeps about 8 to 11 virtual natural orbitals for each occupied one, with an MP2 correction for more. The rest of the crystal stays in RPA+.", "known_error": "It missed 20 measured barriers in covalent semiconductors by 0.11 eV on average (at worst 0.73 too low). A larger region or more virtual orbitals moved it by up to 0.03 eV in five simple closed-shell hops.", "why_null": "It wasn't run, since a region of whole shells, with all the nearest neighbours of the atoms that change, would have over about 48 occupied orbitals, the limit that was set for these machines' memory.", "barrier_eV": null}], "warnings_in_those_runs": {"excitonic_instability": "This calculation may have missed a lower-energy state that has a band gap or unpaired electrons.", "gap_may_close": "In an SCF for embedding: The band gap may be spurious or overestimated because this calculation uses exact exchange with too few k-points."}, "structures": {"about": "r²SCAN's places in the smaller cell, in Å, of the atoms near the change, at the minimum and then at the saddle, where like atoms are paired by nearness. The saddle needn't lie beside the minimum, so the arrows needn't show a single hop, and an atom's periodic image may be nearer to the guest than the place that is shown.", "unit_cell_ang": [[5.545, 0.0, 0.0], [0.0, 5.545, 0.0], [0.0, 0.0, 5.545]], "supercell_ang": [[0.0, 0.0, 11.09], [11.09, 0.0, 0.0], [0.0, 11.09, 0.0]], "atoms": ["In 0.00 0.00 0.00 → 0.95 -1.14 0.95", "Si -1.73 1.17 -1.73 → -0.83 -0.71 -0.83", "Ge -1.45 -1.48 -1.46 → -1.71 1.25 -1.71", "Si -3.03 2.47 -0.27 → -3.06 2.53 -0.23", "Si -0.27 2.47 -3.03 → -0.22 2.53 -3.06", "Si -3.09 -0.25 -3.09 → -3.02 -0.29 -3.02", "Ge 1.44 1.40 1.43 → 1.36 1.37 1.36", "Ge -1.73 -1.76 1.23 → -1.84 -1.81 1.13", "Ge 1.23 -1.76 -1.73 → 1.14 -1.81 -1.84", "Si -3.10 -3.14 -0.23 → -3.13 -3.16 -0.30", "Si -0.23 -3.14 -3.10 → -0.30 -3.16 -3.13", "Si 2.60 -0.29 2.60 → 2.71 -0.17 2.71", "Si -0.24 -3.09 2.54 → -0.26 -3.08 2.53", "Si 2.54 -3.09 -0.24 → 2.53 -3.08 -0.27", "Ge -4.47 -1.68 -1.65 → -4.42 -1.67 -1.65", "Ge -1.65 -1.68 -4.48 → -1.65 -1.67 -4.42", "Ge -1.65 -4.51 -1.65 → -1.65 -4.49 -1.65", "Ge 3.90 -1.67 1.13 → 3.95 -1.65 1.17", "Ge 1.14 -1.67 3.90 → 1.17 -1.65 3.95"]}, "run_times": ["r²SCAN single point, in the DFT code, 2 runs (65 atoms): 19 to 22 s each on 16 vCPUs (AMD EPYC).", "HSE06 single point, in the DFT code, 2 runs (65 atoms): 99 to 158 s each on 16 vCPUs (AMD EPYC).", "RPA+ single point on r²SCAN's orbitals, in the DFT code, 5 runs (65 atoms): 870 to 1,023 s each on 32 vCPUs (AMD EPYC).", "RPA+ single point on r²SCAN's orbitals, in the DFT code, with no result (65 atoms): 13 s on 32 vCPUs (AMD EPYC).", "RPA+ single point on HSE06's orbitals, in the DFT code, 2 runs (65 atoms): 1,145 to 1,183 s each on 32 vCPUs (AMD EPYC)."]}